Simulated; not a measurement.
{"title": "Electromigration barriers: the Hf vacancy in HfSi2", "crystal": {"formula": "HfSi2", "structure": "C49", "space group": "Cmcm (63)", "r²SCAN conventional cell's edges in Å, and its angles": [3.656, 14.59, 3.641, 90.0, 90.0, 90.0]}, "method": "Plane-wave PAW DFT in our DFT code, in a periodic cell of 108 sites, at the perfect crystal's lattice at 0 K, with no spin–orbit coupling or zero-point energy. The learned potential PET-MAD proposed the starting structures, and gives none of the values. Structures and vibrations are r²SCAN's, without spin, with 0.25 eV of Gaussian smearing and k-points about 0.24 Å⁻¹ apart. Energies are single points on an interpolated mesh that is three times as fine, extrapolated from 0.15 eV of smearing to none, each with a search for lower electronic and magnetic states at 0.34 Å⁻¹. PBEsol and RPBE take those structures, scaled to their own volumes of the crystal. The smooth cutoff's middle is 360 eV in r²SCAN and 360 eV in the others. Each energy is corrected to zero pressure, by r²SCAN's stress and bulk modulus. The vibrations of the saddle of hop 3 and the saddle of hop 5 were run separately, in 30 minutes on an H100, and aren't among its listed runs.", "lab_check": "This method missed its lab check. The main method differed from the measured values of 12 energies of vacancies' formation and migration by 12% on average; 5 elements' activation energies of self-diffusion by 3% on average; 5 elements' diffusion coefficients at high temperatures by a factor of 6.9 on average (all too low); 7 tracers' activation energies in compounds by 27% on average (5 too high); and 4 tracers' diffusion coefficients in compounds by a factor of 110 on average (all too low). Those are in Al, Co, Cu, Mo, MoSi2, Ni2Si, Ni3Al, NiAl, TiAl and W, and we found no firm value for Ru, Rh or Ir. Only the compounds' tracers were outside our limits. Compounds were taken as exactly stoichiometric, though a slight excess of one element can move their energies by more than these misses.", "our_tests": "In r²SCAN, in five or six crystals of high symmetry, cells of over twice the size moved 24 single defects' formation energies by 2% on average (0.13 eV at most), and 10 vacancies' barriers by 2% (0.08 eV). One of those cells' 9 searches for an interstitial missed its lowest form, by 0.2 eV. Denser k-points moved such energies by under 1% on average, and prefactors by up to threefold. A second search, on another potential, repeated 20 of 20 defects' barriers, and VASP's single points differed on 13 by under 1% on average (0.04 eV at most). A search can still miss a lower form or route. ", "about": "As this defect travels it carries 1 Hf atom the other way. A migration barrier is the highest saddle of the lowest route found on which the defect advances without end, over the lowest form that has the same atoms, which needn't lie on that route. How much it carries depends on its number too, so the activation energy adds its formation energy, with atoms taken from or given to the bulk. That is an effective energy at 300 °C, with the chemical potentials that the bulk's single defects set at the exact composition. Rates are from classical harmonic transition-state theory, with the forms in equilibrium with each other, and are poor for barriers under about 0.15 eV. All methods use r²SCAN's vibrations of all the free atoms, in which any mode under 1.0 THz counts as that, but for a saddle's unstable one. Diffusion is that of a walk on the listed hops. A hop with no prefactor of its own takes that of r²SCAN's limiting one, and a form with no vibrations of its own takes the entropy of r²SCAN's lowest. The walk's count of parallel paths can be threefold off. The temperatures stand for a working chip, an accelerated test and the hottest step in making its wiring, at zero pressure. The current's force isn't calculated here. Lengths are in Å, volumes in Å³, charges in e and moments in μB. Bader charges are rough, and are left out where the program found their basins unstable.", "search": {"about": "The potential tried hops of near atoms of either element into an empty site, and of two in a chain where one alone fell back. The defect had to stay within about 5 Å across, with at most three further misplaced atoms or empty sites. It sought no saddle over 7 eV. r²SCAN screened the likely hops by single points, and refined the lowest routes by climbing-image elastic bands.", "on the potential": {"forms": 131, "elastic bands": 1423}, "in r²SCAN": {"single points": 31, "relaxations": 4, "elastic bands": 9}}, "effective formation energy of its lowest form, eV": {"r²SCAN": 0.63, "PBEsol": 0.83, "RPBE": 0.57, "spread": "0.26 eV, or 39% of their mean size"}, "supercell": [[10.9682, 0.0, 0.0], [-5.4841, 7.2948, 10.9243], [5.4841, -7.2948, 10.9243]], "perfect crystal, in r²SCAN": {"Si": {"mean Bader charge": -0.73, "mean Bader volume": 17.6}, "Hf": {"mean Bader charge": 1.46, "mean Bader volume": 13.4}}, "forms, with energies over each method's lowest": [{"form": 1, "energy, eV": {"r²SCAN": 0.0, "PBEsol": 0.0, "RPBE": 0.0}, "in r²SCAN": {"parts": [{"part": "Hf vacancy", "neighbours": {"Si": "4 at 2.52, 4 at 2.69, 2 at 2.85"}, "neighbours in the perfect cell": {"Si": "4 at 2.69, 4 at 2.79, 2 at 2.95"}, "neighbours' mean Bader charges": {"Si": -0.58}}], "structure": {"elements, in order": "Si72Hf35", "positions": [[7.3122, -3.6428, 13.6553], [7.3122, 3.5566, 11.8801], [7.3122, -6.5415, 11.8344], [1.8281, -0.7974, 2.731], [1.8281, 3.6549, 6.358], [7.3122, 3.5566, 15.4308], [1.8281, 0.7532, 4.552], [1.8281, -0.7885, 6.3797], [1.8281, 3.6419, 10.0154], [12.7962, -3.6369, 8.2], [1.8281, 0.7788, 8.1983], [1.828, -0.7787, 10.0167], [1.8282, 3.6395, 13.6553], [12.7962, -3.6376, 11.8352], [1.8281, 0.7593, 11.8352], [1.8281, -0.7876, 13.6553], [7.3122, -3.6529, 6.371], [12.7962, -3.6376, 15.4754], [1.8281, 0.7592, 15.4755], [1.8281, -0.7787, 17.2939], [7.3122, -3.6399, 10.0283], [7.3121, 3.6579, 8.1863], [1.8281, 0.7788, 19.1123], [-3.656, 6.5063, 10.0067], [10.9684, -3.6586, 13.6553], [0.0032, 3.6459, 11.841], [10.9662, -6.5376, 11.8332], [5.4795, -0.7924, 2.731], [5.4798, 3.6472, 6.3627], [0.0032, 3.6459, 15.4697], [5.4821, 0.757, 4.5532], [5.4802, -0.788, 6.374], [5.4873, 3.6462, 10.0026], [5.485, -3.6441, 8.194], [5.4763, 0.7651, 8.1866], [5.473, -0.7004, 10.0557], [5.5321, 3.5597, 13.6552], [5.4857, -3.6389, 11.8417], [5.6146, 0.902, 11.9109], [5.5168, -0.6757, 13.6553], [10.9714, -3.6486, 6.3837], [5.4857, -3.6389, 15.4689], [5.6147, 0.9019, 15.3996], [5.473, -0.7004, 17.255], [10.9639, -3.6476, 10.0237], [0.0009, 3.6507, 8.1924], [5.4763, 0.7652, 19.124], [-0.0039, 6.507, 10.0124], [3.6559, -3.6586, 13.6553], [3.6531, 3.646, 11.841], [14.6263, -6.5376, 11.8331], [9.1449, -0.7923, 2.731], [-1.8237, 3.6472, 6.3627], [3.6531, 3.6459, 15.4696], [9.1423, 0.7571, 4.5532], [9.1441, -0.7879, 6.374], [-1.8311, 3.6462, 10.0025], [9.1393, -3.6441, 8.1939], [9.148, 0.7653, 8.1866], [9.1513, -0.7001, 10.0557], [-1.8761, 3.5594, 13.6553], [9.1386, -3.6389, 11.8417], [9.0098, 0.9025, 11.9109], [9.1074, -0.6751, 13.6553], [3.6529, -3.6486, 6.3838], [9.1386, -3.6388, 15.4689], [9.0098, 0.9023, 15.3998], [9.1514, -0.7003, 17.255], [3.6604, -3.6476, 10.0237], [3.6552, 3.6507, 8.1924], [9.1481, 0.7653, 19.1241], [3.66, 6.5069, 10.0123], [7.3122, -1.5249, 11.8279], [7.3122, 1.5472, 17.3255], [7.3121, -1.5249, 15.4827], [12.7963, -5.7536, 10.0133], [7.3121, -1.5329, 19.0989], [7.3122, 1.5328, 2.7311], [1.8281, 5.7492, 11.8291], [7.3121, 1.5412, 6.373], [7.3122, -1.5456, 4.5572], [7.3121, 1.5472, 9.9852], [7.3122, -1.5329, 8.2118], [0.0022, 1.5343, 13.6553], [10.9707, -1.5406, 11.8498], [-0.006, 1.5337, 17.288], [10.9707, -1.5406, 15.4608], [5.4881, -5.7568, 10.0192], [10.9621, -1.538, 19.1069], [0.0039, 1.5334, 2.731], [5.4908, 5.7239, 11.8398], [0.004, 1.5381, 6.3672], [10.975, -1.5711, 4.5465], [-0.006, 1.5337, 10.0226], [10.962, -1.5381, 8.2037], [3.654, 1.5342, 13.6553], [3.6535, -1.5407, 11.8498], [3.6623, 1.5337, 17.2879], [3.6535, -1.5407, 15.4608], [9.1362, -5.7568, 10.0192], [3.6623, -1.5381, 19.1069], [3.6523, 1.5334, 2.7311], [-1.8347, 5.7236, 11.8399], [3.6521, 1.538, 6.3672], [3.6493, -1.5711, 4.5464], [3.6622, 1.5337, 10.0227], [3.6623, -1.5381, 8.2038]]}}}, {"form": 2, "energy, eV": {"r²SCAN": 4.81, "PBEsol": 4.99, "RPBE": 4.51}, "in r²SCAN": {"parts": ["Hf vacancy", "Hf vacancy", {"part": "Hf on Si's site", "site's multiplicity and symmetry": "4, m2m"}, {"part": "Si interstitial", "neighbours": {"Si": "2 at 2.28, 1 at 2.32, 1 at 2.40", "Hf": "1 at 2.61, 2 at 2.75"}}], "the parts' distances from each other, from an antisite's lattice site": [3.66, 2.79, 2.9, 2.79, 4.52, 1.83], "other atoms far off any site, with that distance": [["Hf", 1.0]]}}, {"form": 3, "energy, eV": {"r²SCAN": 5.32, "PBEsol": 5.28, "RPBE": 4.9}, "in r²SCAN": {"parts": ["Hf vacancy", "Hf vacancy", {"part": "Hf on Si's site", "site's multiplicity and symmetry": "4, m2m"}, {"part": "Si interstitial", "neighbours": {"Si": "5 at 2.34", "Hf": "2 at 2.76, 2 at 2.78"}}], "the parts' distances from each other, from an antisite's lattice site": [3.66, 2.69, 5.8, 2.69, 5.8, 3.82], "other atoms far off any site, with that distance": [["Hf", 0.85]]}}, {"form": 4, "energy, eV": {"r²SCAN": 5.59, "PBEsol": 5.42, "RPBE": 5.11}, "in r²SCAN": {"parts": ["Hf vacancy"], "other atoms far off any site, with that distance": [["Hf", 1.54], ["Si", 1.39], ["Si", 1.39]]}}], "hops, with energies likewise": [{"hop": 1, "from form": 1, "to form": 2, "moves": ["Hf goes 1.92 Å, from Hf's site to off the sites", "Si goes 1.82 Å, from Si's site to off the sites"], "saddle, eV": {"r²SCAN": 5.0, "PBEsol": 5.15, "RPBE": 4.65}}, {"hop": 2, "from form": 1, "to form": 1, "moves": ["Hf goes 3.7 Å along about ⟨001⟩, from Hf's site to Hf's site"], "saddle, eV": {"r²SCAN": 5.54, "PBEsol": 5.63, "RPBE": 5.12}, "r²SCAN Vineyard prefactor from form 1, THz": 33.0}, {"hop": 3, "from form": 1, "to form": 4, "moves": ["Hf goes 1.97 Å along about ⟨-212⟩, from Hf's site to off the sites", "Si goes 1.48 Å along about ⟨010⟩, from Si's site to off the sites", "Si goes 1.26 Å along about ⟨010⟩, from Si's site to off the sites"], "saddle, eV": {"r²SCAN": 5.67, "PBEsol": 5.46, "RPBE": 5.15}, "r²SCAN Vineyard prefactor from form 1, THz": 1800.0}, {"hop": 4, "from form": 2, "to form": 1, "moves": ["Hf goes 2.42 Å, from off the sites to Hf's site", "Si goes 1.91 Å, from off the sites to Si's site"], "saddle, eV": {"r²SCAN": 5.73, "PBEsol": 5.73, "RPBE": 5.33}, "r²SCAN Vineyard prefactor from form 1, THz": 600.0}, {"hop": 5, "from form": 1, "to form": 3, "moves": ["Hf goes 2.26 Å, from Hf's site to Si's site", "Si goes 2.02 Å, from Si's site to Si's site", "Si goes 1.9 Å along about ⟨010⟩, from Si's site to off the sites"], "saddle, eV": {"r²SCAN": 5.83, "PBEsol": 5.72, "RPBE": 5.35}, "r²SCAN Vineyard prefactor from form 1, THz": 1200.0}, {"hop": 6, "from form": 1, "to form": 1, "moves": ["Hf goes 4.88 Å along about ⟨212⟩, from Hf's site to Hf's site", "Si goes 2.62 Å along about ⟨10-1⟩, from Si's site to Si's site", "Si goes 2.61 Å along about ⟨10-1⟩, from Si's site to Si's site"], "saddle, eV": {"r²SCAN": 6.08, "PBEsol": 6.29, "RPBE": 5.68}, "r²SCAN Vineyard prefactor from form 1, THz": 110.0}], "directions": {"along a": {"the hops in one period of r²SCAN's route, each in some orientation and sense": [4, 1], "limiting hop": {"r²SCAN": 4, "PBEsol": 5, "RPBE": 4}, "migration barrier, eV": {"r²SCAN": 5.73, "PBEsol": 5.72, "RPBE": 5.33, "spread": "0.40 eV, or 7% of their mean size"}, "activation energy, with its formation, eV": {"r²SCAN": 6.36, "PBEsol": 6.55, "RPBE": 5.89, "spread": "0.65 eV, or 10% of their mean size"}, "r²SCAN migration volume": 11.5, "rates": {"r²SCAN unstable mode, i THz": 2.7, "r²SCAN Vineyard prefactor from form 1, in the fixed cell, THz": 600.0, "prefactor with thermal expansion, as used, THz": 20000.0, "prefactor in a method with another limiting hop or lowest form, from r²SCAN's vibrations of those, with thermal expansion, as used, THz": {"PBEsol": 24000.0}, "log10 of the passages over one such saddle each way, per second, over the number of defects in the lowest form": {"100 °C": {"r²SCAN": -61.0, "PBEsol": -60.9, "RPBE": -55.6, "spread": 5.4}, "300 °C": {"r²SCAN": -34.1, "PBEsol": -33.9, "RPBE": -30.5, "spread": 3.6}, "400 °C": {"r²SCAN": -26.6, "PBEsol": -26.4, "RPBE": -23.6, "spread": 3.0}}}, "log10 of the defect's own diffusion coefficient at 300 °C, in cm²/s": {"r²SCAN": -48.6, "PBEsol": -48.4, "RPBE": -45.0}, "limiting saddle, in r²SCAN": {"moving atoms": [{"element": "Hf", "off the straight line": 0.16, "neighbours": {"Si": "1 at 2.53, 2 at 2.58, 2 at 2.72, 1 at 2.98, 2 at 3.21"}}, {"element": "Si", "off the straight line": 0.1, "neighbours": {"Si": "1 at 2.24, 3 at 2.34", "Hf": "1 at 2.53, 2 at 2.74, 2 at 2.83"}}], "structure": {"elements, in order": "Si72Hf35", "positions": [[7.2924, -3.6289, 13.6553], [7.292, 3.6427, 11.5217], [7.2913, -6.3964, 11.7789], [1.8149, -0.4421, 2.731], [1.8068, 3.6576, 6.3372], [7.2921, 3.6427, 15.7887], [1.8071, 0.8983, 4.6073], [1.8048, -0.7662, 6.3647], [1.8476, 3.6303, 10.0038], [12.7755, -3.6541, 8.2155], [1.7823, 0.7752, 8.1711], [1.7986, -0.7131, 10.0417], [1.9371, 3.5191, 13.6552], [12.7786, -3.6487, 11.8438], [1.9591, 0.8976, 11.8889], [1.8674, -0.6657, 13.6553], [7.3318, -3.6645, 6.3824], [12.7786, -3.6487, 15.4666], [1.9592, 0.8978, 15.4216], [1.7986, -0.7133, 17.2687], [7.2909, -3.6372, 10.049], [7.2914, 3.6407, 8.1707], [1.7823, 0.7753, 19.1392], [-3.6793, 6.5287, 10.0215], [10.9789, -3.6612, 13.6552], [0.0406, 3.6266, 11.8303], [10.9692, -6.5598, 11.8366], [5.5066, -0.8227, 2.731], [5.4775, 3.6493, 6.3409], [0.0407, 3.6267, 15.4802], [5.4851, 0.7351, 4.5496], [5.4835, -0.8275, 6.3569], [5.4048, 3.6376, 9.9322], [5.4961, -3.6491, 8.1947], [5.4726, 0.7356, 8.1617], [5.4647, -0.7675, 10.0152], [7.2413, 4.6137, 13.6552], [5.4553, -3.6237, 11.843], [5.2349, 0.8253, 11.7988], [9.0334, 0.8118, 11.9036], [10.8889, -3.6573, 6.454], [5.4553, -3.6236, 15.4675], [5.2352, 0.8251, 15.5118], [5.4647, -0.7678, 17.2954], [10.9616, -3.6455, 10.0453], [0.0121, 3.6457, 8.1915], [5.4726, 0.7357, 19.1487], [-0.0006, 6.4673, 10.0292], [3.6277, -3.6449, 13.6553], [3.8277, 3.4105, 11.9889], [14.6166, -6.58, 11.8392], [9.1673, -0.8667, 2.731], [-1.8503, 3.6492, 6.3653], [3.8275, 3.4106, 15.3218], [9.1325, 0.7148, 4.5471], [9.1405, -0.8131, 6.377], [-1.7924, 3.6249, 9.9832], [9.1091, -3.6292, 8.2448], [9.1222, 0.7572, 8.204], [9.1355, -0.7474, 10.0513], [-1.6557, 3.5257, 13.6553], [9.1301, -3.6135, 11.8414], [5.411, -0.5823, 13.6552], [9.1135, -0.7573, 13.6552], [3.6918, -3.6698, 6.403], [9.1301, -3.6136, 15.4691], [9.0334, 0.8119, 15.4069], [9.1355, -0.7475, 17.2592], [3.6338, -3.6456, 10.0209], [3.6251, 3.6657, 8.1414], [9.1222, 0.7572, 19.1064], [3.6564, 6.4818, 10.0092], [7.2796, -1.5266, 11.8441], [7.2542, 1.4983, 17.3003], [7.2797, -1.5266, 15.4664], [12.7909, -5.7764, 10.0269], [7.3025, -1.5343, 19.1029], [7.3121, 1.5165, 2.731], [1.8524, 5.6908, 11.8462], [7.3068, 1.5184, 6.3593], [7.3365, -1.6041, 4.54], [7.2542, 1.4982, 10.0102], [7.3025, -1.5343, 8.2076], [0.0215, 1.4899, 13.6553], [10.9661, -1.538, 11.8675], [-0.0178, 1.5192, 17.2739], [10.9661, -1.538, 15.443], [5.4426, -5.7462, 10.0106], [10.9532, -1.541, 19.0889], [-0.0327, 1.5618, 2.731], [5.5081, 5.7032, 11.8278], [-0.0414, 1.5486, 6.3755], [10.9922, -1.5917, 4.5584], [-0.0178, 1.5192, 10.0365], [10.9532, -1.5411, 8.2216], [6.3141, 2.2617, 13.6553], [3.6278, -1.5346, 11.8171], [3.6035, 1.5259, 17.4147], [3.6278, -1.5347, 15.4934], [9.1376, -5.7518, 10.0223], [3.6326, -1.5441, 19.1205], [3.663, 1.5649, 2.731], [-1.8527, 5.7317, 11.8508], [3.6535, 1.543, 6.3639], [3.6315, -1.5631, 4.5354], [3.6034, 1.526, 9.8957], [3.6327, -1.544, 8.19]]}}}, "along b": {"the hops in one period of r²SCAN's route, each in some orientation and sense": [6, 3, 3], "limiting hop": {"r²SCAN": 6, "PBEsol": 6, "RPBE": 6}, "migration barrier, eV": {"r²SCAN": 6.08, "PBEsol": 6.29, "RPBE": 5.68, "spread": "0.61 eV, or 10% of their mean size"}, "activation energy, with its formation, eV": {"r²SCAN": 6.71, "PBEsol": 7.12, "RPBE": 6.25, "spread": "0.87 eV, or 13% of their mean size"}, "r²SCAN migration volume": 18.0, "rates": {"r²SCAN unstable mode, i THz": 1.6, "r²SCAN Vineyard prefactor from form 1, in the fixed cell, THz": 110.0, "prefactor with thermal expansion, as used, THz": 26000.0, "log10 of the passages over one such saddle each way, per second, over the number of defects in the lowest form": {"100 °C": {"r²SCAN": -65.7, "PBEsol": -68.6, "RPBE": -60.3, "spread": 8.3}, "300 °C": {"r²SCAN": -37.1, "PBEsol": -38.9, "RPBE": -33.6, "spread": 5.3}, "400 °C": {"r²SCAN": -29.1, "PBEsol": -30.7, "RPBE": -26.1, "spread": 4.6}}}, "log10 of the defect's own diffusion coefficient at 300 °C, in cm²/s": {"r²SCAN": -51.0, "PBEsol": -52.9, "RPBE": -47.5}, "limiting saddle, in r²SCAN": {"moving atoms": [{"element": "Hf", "off the straight line": 0.55, "neighbours": {"Si": "1 at 2.42, 2 at 2.62, 1 at 2.73, 1 at 2.74, 1 at 2.93, 1 at 3.00, 2 at 3.06"}, "Bader charge": 1.37, "Bader volume": 15.0}, {"element": "Si", "off the straight line": 1.1, "neighbours": {"Si": "1 at 2.29, 1 at 2.38, 1 at 2.40, 1 at 2.50", "Hf": "1 at 2.61, 1 at 2.68, 1 at 2.71, 1 at 2.82"}, "Bader charge": -0.6, "Bader volume": 16.1}, {"element": "Si", "off the straight line": 1.2, "neighbours": {"Si": "1 at 2.29, 1 at 2.36, 1 at 2.38, 1 at 2.43", "Hf": "1 at 2.62, 1 at 2.70, 1 at 2.75, 1 at 2.88"}, "Bader charge": -0.53, "Bader volume": 15.8}], "structure": {"elements, in order": "Si72Hf35", "positions": [[7.2972, -3.6539, 13.6688], [7.2262, 3.5724, 11.8305], [7.3074, -6.6585, 11.9035], [2.0065, -0.9829, 2.8377], [1.8386, 3.652, 6.3363], [6.8831, 3.6654, 15.872], [1.8597, 0.6488, 4.5438], [1.9095, -0.8839, 6.3322], [1.8271, 3.6401, 10.0196], [12.77, -3.6293, 8.2615], [1.8177, 0.7226, 8.163], [1.8207, -0.7565, 10.0287], [2.0989, 3.5926, 13.6558], [12.7962, -3.632, 11.849], [1.8433, 0.8153, 11.8228], [1.8315, -0.7554, 13.6451], [7.3159, -3.6487, 6.4083], [12.7962, -3.6189, 15.4814], [1.8431, 0.7719, 15.4845], [1.8151, -0.771, 17.2939], [7.268, -3.6562, 10.0564], [7.2608, 3.6576, 8.144], [1.7979, 0.7841, 19.1201], [-3.6757, 6.505, 9.9969], [10.9735, -3.6531, 13.6661], [-0.0238, 4.3668, 13.2749], [10.9826, -6.5073, 11.8129], [5.4114, -0.606, 2.7609], [5.4511, 3.6529, 6.339], [-0.0257, 3.7181, 15.6131], [5.4573, 0.764, 4.6055], [5.3333, -0.9066, 6.2803], [5.4772, 3.6441, 9.9511], [5.4621, -3.6523, 8.2149], [5.485, 0.7011, 8.1407], [5.47, -0.6949, 10.0523], [5.6009, 3.5553, 13.6925], [5.4699, -3.6519, 11.868], [5.6349, 0.9019, 11.8999], [5.5197, -0.6757, 13.6546], [10.8053, -3.6478, 6.5823], [5.4776, -3.629, 15.4704], [5.6097, 0.8883, 15.4314], [5.4676, -0.6942, 17.2669], [10.9571, -3.6562, 10.0512], [0.0319, 3.657, 8.1706], [5.4631, 0.7698, 19.1479], [0.0196, 6.4759, 10.013], [3.6522, -3.6562, 13.6664], [3.6607, 3.6401, 11.784], [14.6162, -6.529, 11.8368], [9.1444, -0.7485, 2.7326], [-1.8208, 3.6513, 6.3473], [3.6364, 3.6458, 15.5476], [9.1323, 0.7849, 4.5657], [9.1117, -0.7691, 6.3863], [-1.8473, 3.684, 9.7557], [9.0459, -3.644, 8.2958], [9.144, 0.7623, 8.1852], [9.1317, -0.8098, 10.0057], [-1.3202, 2.9615, 11.8659], [9.1234, -3.6506, 11.8633], [9.0518, 0.6372, 11.8543], [9.1109, -0.7727, 13.6824], [3.601, -3.5345, 6.2909], [9.1287, -3.6348, 15.4672], [9.0022, 0.9073, 15.3553], [9.1358, -0.671, 17.2524], [3.6562, -3.6522, 10.0298], [3.6152, 3.6463, 8.1976], [9.1576, 0.7818, 19.1358], [3.6643, 6.499, 10.0143], [7.2945, -1.5482, 11.8318], [7.299, 1.5496, 17.369], [7.3046, -1.5196, 15.4898], [12.7976, -5.7579, 10.0187], [7.3204, -1.5123, 19.0804], [7.3149, 1.5583, 2.7504], [1.8554, 5.7786, 11.8527], [7.3141, 1.5565, 6.3646], [7.3138, -1.5356, 4.5501], [7.3135, 1.5429, 9.9592], [7.2759, -1.5248, 8.2049], [0.0449, 1.5146, 13.6593], [10.9686, -1.5454, 11.8544], [-0.0167, 1.5556, 17.2963], [10.9658, -1.518, 15.4636], [5.486, -5.7713, 10.041], [10.9484, -1.529, 19.0993], [-0.0081, 1.5325, 2.7534], [5.4854, 5.7302, 11.846], [-0.0008, 1.5412, 6.351], [10.9113, -1.5146, 4.578], [-0.016, 1.5084, 9.9817], [10.9476, -1.5263, 8.2308], [3.7081, 1.5108, 13.6561], [3.6544, -1.5403, 11.8506], [3.6259, 1.5286, 17.3307], [3.653, -1.5232, 15.4593], [9.1054, -5.7747, 10.0466], [3.6587, -1.5061, 19.0794], [3.6467, 1.5465, 2.7276], [-1.8144, 5.7387, 11.7843], [3.6372, 1.532, 6.3796], [3.1357, -3.7256, 3.2677], [3.68, 1.5174, 9.9879], [3.6453, -1.5466, 8.2247]]}}}, "along c": {"the hops in one period of r²SCAN's route, each in some orientation and sense": [2], "limiting hop": {"r²SCAN": 2, "PBEsol": 3, "RPBE": 2}, "migration barrier, eV": {"r²SCAN": 5.54, "PBEsol": 5.46, "RPBE": 5.12, "spread": "0.42 eV, or 8% of their mean size"}, "activation energy, with its formation, eV": {"r²SCAN": 6.17, "PBEsol": 6.29, "RPBE": 5.69, "spread": "0.60 eV, or 10% of their mean size"}, "r²SCAN migration volume": 18.1, "rates": {"r²SCAN unstable mode, i THz": 1.3, "r²SCAN Vineyard prefactor from form 1, in the fixed cell, THz": 33.0, "prefactor with thermal expansion, as used, THz": 8300.0, "prefactor in a method with another limiting hop or lowest form, from r²SCAN's vibrations of those, with thermal expansion, as used, THz": {"PBEsol": 26000.0}, "log10 of the passages over one such saddle each way, per second, over the number of defects in the lowest form": {"100 °C": {"r²SCAN": -58.9, "RPBE": -53.2}, "300 °C": {"r²SCAN": -32.8, "RPBE": -29.1}, "400 °C": {"r²SCAN": -25.6, "RPBE": -22.4}}}, "log10 of the defect's own diffusion coefficient at 300 °C, in cm²/s": {"r²SCAN": -47.7, "RPBE": -43.8}, "doubts": ["Some of these results are doubtful; see the notes after them."], "limiting saddle, in r²SCAN": {"moving atoms": [{"element": "Hf", "off the straight line": 0.95, "neighbours": {"Si": "1 at 2.35, 1 at 2.37, 2 at 2.66, 1 at 2.68"}, "Bader charge": 1.31, "Bader volume": 15.7}], "structure": {"elements, in order": "Si72Hf35", "positions": [[7.3085, -3.6576, 13.6585], [7.2707, 3.5751, 11.8804], [7.3009, -6.5097, 11.8195], [1.7874, -0.7649, 2.7375], [1.8244, 3.6372, 6.3693], [6.9503, 4.1972, 15.476], [1.8147, 0.7978, 4.5518], [1.7874, -0.7649, 6.366], [1.8254, 3.6339, 10.0055], [12.7548, -3.7197, 8.1473], [1.8168, 0.7852, 8.2083], [1.8253, -0.7882, 10.0054], [1.8239, 3.6496, 13.6473], [12.8017, -3.6544, 11.8178], [1.8296, 0.7492, 11.8358], [1.8374, -0.8009, 13.6471], [7.308, -3.6452, 6.3805], [12.8492, -3.7022, 15.476], [1.8488, 0.7234, 15.476], [1.8374, -0.8008, 17.3049], [7.3095, -3.6609, 10.0223], [7.3176, 3.6404, 8.21], [1.8295, 0.7492, 19.1162], [-3.6588, 6.5065, 10.0224], [10.9746, -3.7089, 13.6236], [-0.0103, 3.6366, 11.8362], [10.9484, -6.5291, 11.8201], [5.4627, -0.7786, 2.7194], [5.4905, 3.586, 6.4042], [-0.0045, 3.6468, 15.476], [5.4732, 0.7662, 4.5518], [5.4627, -0.7787, 6.3841], [5.4842, 3.6398, 10.0209], [5.4738, -3.6582, 8.1916], [5.4643, 0.7657, 8.2077], [5.4485, -0.7094, 10.0593], [5.4908, 3.5884, 13.6415], [5.4676, -3.6583, 11.8255], [5.5964, 0.8892, 11.9269], [5.5062, -0.6651, 13.6693], [10.975, -3.7064, 6.3862], [5.4849, -3.6465, 15.476], [5.682, 0.9145, 15.476], [5.5062, -0.6651, 17.2827], [10.9683, -3.655, 10.0069], [-0.0165, 3.6365, 8.2023], [5.5964, 0.8893, 19.0251], [-0.0355, 6.5854, 9.9685], [3.6587, -3.6638, 13.6486], [3.622, 3.662, 11.8377], [14.6156, -6.518, 11.8101], [9.0614, -0.7494, 2.6918], [-1.8254, 3.631, 6.3792], [3.6128, 3.6694, 15.476], [9.084, 0.8184, 4.5518], [9.0614, -0.7495, 6.4117], [-1.8278, 3.6397, 10.0071], [9.1061, -3.6328, 8.1901], [9.1315, 0.7767, 8.2177], [9.1425, -0.7313, 10.0551], [-1.8098, 3.6434, 13.5801], [9.1347, -3.6602, 11.8233], [9.0149, 0.8191, 11.9318], [9.1534, -0.9032, 13.5621], [3.6744, -3.6513, 6.4478], [9.1429, -3.6879, 15.476], [9.5025, 0.2436, 15.476], [9.1533, -0.903, 17.3899], [3.6563, -3.6552, 10.0207], [3.6506, 3.6346, 8.2045], [9.0148, 0.8192, 19.0203], [3.6584, 6.5636, 9.9727], [7.2835, -1.5524, 11.8195], [8.0661, 2.1327, 15.4762], [7.3363, -1.5519, 15.476], [12.7922, -5.7599, 10.008], [7.2835, -1.5524, 19.1325], [7.2924, 1.5232, 2.7057], [1.7915, 5.7607, 11.7976], [7.2925, 1.5233, 6.3979], [7.2829, -1.5285, 4.5518], [7.3081, 1.5349, 10.0197], [7.2756, -1.5341, 8.2302], [0.014, 1.5161, 13.6479], [10.9987, -1.5784, 11.8161], [0.014, 1.5161, 17.3042], [11.0784, -1.7096, 15.476], [5.4693, -5.7773, 9.9943], [10.9986, -1.5784, 19.1359], [-0.0137, 1.5366, 2.7235], [5.4566, 5.7499, 11.8312], [-0.0137, 1.5366, 6.3801], [10.7917, -1.3332, 4.5517], [-0.0147, 1.5175, 10.0335], [10.9408, -1.5449, 8.1966], [3.6466, 1.5387, 13.6635], [3.6541, -1.5456, 11.8526], [3.6466, 1.5388, 17.2886], [3.6687, -1.5607, 15.476], [9.1358, -5.7662, 9.9911], [3.6541, -1.5456, 19.0994], [3.6404, 1.5232, 2.7223], [-1.8531, 5.7374, 11.8384], [3.6404, 1.5232, 6.3813], [3.6542, -1.54, 4.5518], [3.6518, 1.5286, 10.0367], [3.631, -1.5574, 8.1894]]}}, "notes_on_the_results": {"doubts": ["Hop 3's Vineyard prefactor from form 1 is 1800 THz, about a hundredfold or more from our hops' median. With thermal expansion, as used, that hop's prefactor from that form is 26000 THz. We haven't tested whether the harmonic approximation holds there, so the rates or diffusion that rest on it, in PBEsol, may be far off."]}}}, "for reference, copper's vacancy, calculated alike": {"migration barrier, eV": {"r²SCAN": 0.81, "PBEsol": 0.82, "RPBE": 0.69}, "activation energy, with its formation, eV": {"r²SCAN": 1.96, "PBEsol": 2.07, "RPBE": 1.68}}, "doubts": ["Some of these results are doubtful; see the notes after them."], "notes_on_the_results": {"doubts": ["The potential's search left paths untried or unsettled that might be lower."]}, "run_times": ["r²SCAN relaxation of the crystal, and its stresses in each functional, in our DFT code (6 atoms): 218 s on 16 vCPUs (AMD EPYC).", "r²SCAN relaxation in our DFT code (108 atoms): 17 s on 16 vCPUs (AMD EPYC).", "r²SCAN single point, with a search for lower electronic states, in our DFT code (108 atoms): 450 s on 16 vCPUs (Intel Xeon).", "PBEsol single point, with a search for lower electronic states, in our DFT code (108 atoms): 221 s on 16 vCPUs (AMD EPYC).", "RPBE single point, with a search for lower electronic states, in our DFT code (108 atoms): 243 s on 16 vCPUs (AMD EPYC).", "r²SCAN vibrations in our DFT code, 6 runs (107 to 108 atoms): 20 to 807 s each on one H200.", "search for forms and paths on a learned potential (107 atoms): 13,673 s on 16 vCPUs (AMD EPYC).", "r²SCAN single points on proposed structures in our DFT code, 5 runs (107 atoms): 10 to 26 s each on one H200.", "r²SCAN relaxation in our DFT code, 4 runs (107 atoms): 9 to 14 s each on one H200.", "r²SCAN climbing-image elastic band in our DFT code, 8 runs (107 atoms): 24 to 45 s each on one H200.", "r²SCAN single point, with a search for lower electronic states, in our DFT code, 10 runs (107 atoms): 21 to 27 s each on one H200.", "PBEsol single point, with a search for lower electronic states, in our DFT code, 10 runs (107 atoms): 14 to 20 s each on one H200.", "RPBE single point, with a search for lower electronic states, in our DFT code, 10 runs (107 atoms): 13 to 22 s each on one H200.", "search for forms and paths on a learned potential (107 atoms): 5,621 s on 32 vCPUs (AMD EPYC).", "r²SCAN single points on proposed structures in our DFT code (107 atoms): 24 s on one H100.", "r²SCAN climbing-image elastic band in our DFT code (107 atoms): 38 s on one H100.", "r²SCAN single point, with a search for lower electronic states, in our DFT code (107 atoms): 32 s on one H100.", "PBEsol single point, with a search for lower electronic states, in our DFT code (107 atoms): 22 s on one H100.", "RPBE single point, with a search for lower electronic states, in our DFT code (107 atoms): 20 s on one H100.", "r²SCAN vibrations, for some of the atoms, in our DFT code, 7 runs (107 atoms): 108 to 159 s each on one H100."]}